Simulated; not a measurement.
{"film": "amorphous InGaZnO₄ of low density (4.75 g/cm³)", "defect": "one H in an oxygen vacancy", "series": "Single H atoms in oxygen vacancies in amorphous InGaZnO₄ of low density (4.75 g/cm³), from site to site", "method": "Plane-wave PAW DFT in our DFT code, at the one k-point (¼, ¼, ¼) and at the film's own fixed lattice. r²SCAN found the structures, with the middle of a smooth cutoff at 330 eV in the searches and then at 540 eV. HSE06, DD-PBE0 and HISS are single points at those structures, at 510 eV. DD-PBE0 has 1/ε∞ = 0.337 of exact exchange, by the film's calculated ε∞, and HISS is a double range-separated hybrid. An even number of electrons was relaxed without spin, and then tested for a lower magnetic state in r²SCAN, but in the hybrids only at saddles with a narrow gap. \"HSE06, relaxed\" is no single point, but has each structure converged again in HSE06. At each charge DFT relaxed starting structures about the site, and for a full shell that stayed there a learned potential proposed more. The lowest form at the site was taken, which needn't be the lowest in the cell. Where hops were searched, it then settled, step by step, into any lower minimum that it reaches with its electrons kept, either over less than 0.2 eV or, if that minimum is no hop away, by a way no higher than its lowest hop. Values are for the settled form unless they say otherwise. Only forms with the H on metal were searched, and a hydroxyl beside trapped electrons may lie lower. Further electrons count as the defect's if a metal within 4.2 Å of the H has a good share of them, so their trap may be a new bond beside it. Some starts at −1 moved metals or an O by 1 to 3 Å to make room for one, and how fast such a form arises is unknown. The learned potential followed up only the first round of those starts, and only where that gave a new or lower form. A hop moves an O or H by over 1.5 Å to another site, or changes what an H is bonded to. It keeps any trapped electrons at every minimum and saddle on its way, and in r²SCAN has a barrier back of at least 0.15 eV. Its barrier is r²SCAN's highest saddle over the start, with no zero-point energy or correction for images. Where it has several, those within 0.1 eV of that one were tested too, and some lower ones, as where its prefactor is large. Its rate adds the waiting time over any of them that lengthens the wait by a quarter or more in some method. An untested one may still be the slowest. A rate is along that one way, and counts no time in any minimum but the start. A hop's end may fall further. A single hop may be undone, so these aren't the activation energies of diffusion. Climbing-image nudged elastic bands (NEBs) ran towards the likeliest neighbouring minima. A saddle was sought at each hump, and any that converged was relaxed down both sides, until saddles, or NEBs with no hump, joined the two ends, or a few rounds had run. The lowest hops found are given, with each sort of end in turn. Rates are from harmonic transition-state theory with quantum modes and no thermal expansion, times Skodje and Truhlar's tunnelling factor for a parabolic barrier. A prefactor is one saddle's rate divided by exp(−barrier/kT), so it includes the zero-point energy, which the barrier leaves out. Every method's rate has r²SCAN's prefactor, in which any other mode within 15 cm⁻¹ of zero counts as 15. The modes are the whole cell's, at the lower cutoff. Structures and charges are r²SCAN's. In, Ga and Zn count as bonded to O within 2.65, 2.35 and 2.5 Å, and to H within 2.45, 2.2 and 2.25. A bond to O is broken or made if it passes that by 0.15 Å on both sides. Coordinates are in Å from the O, the vacant site, the H or the middle of two H.", "film's_making": "The film is modelled by 8 cubic, periodic and stoichiometric cells of 168 atoms, with no surface and no hydrogen of their own. A learned potential cooled each from a melt, at 10 K/ps from 1,900 to 700 K, in a swollen box that it then released, which left it less dense, with wider voids. r²SCAN relaxed the cells to zero pressure, though a cube keeps a shear stress of about 1 GPa, and aged them: it put a vacancy (neutral, and +2) or a proton at each O, or a hydride beside each metal atom, relaxed, undid that and relaxed again, and kept any form that was over 0.04 eV lower with no O–O or metal–metal bond. A wider search can still find lower ones. A sputtered or ALD film isn't made so, and its structure may differ.", "known_errors": "At 34 sites r²SCAN's search was repeated with twice the effort and another seed. Of their 50 lowest barriers, 37 stayed within 0.05 eV. The rest moved by a median of 24%, and three several-fold, mostly as the defect began in another form. At the full cutoff and with opposite finite differences, 12 hops' r²SCAN prefactors moved by 0.08 of a decade (root mean square; 20%), but the harmonic approximation itself wasn't tested. Converged again in cells eight times as large, in r²SCAN at the lower cutoff, 61 barriers moved by 0.10 eV (root mean square; 12% of their mean), and most where the defect rearranges the film widely. Nine more had saddles whose filled level lay over r²SCAN's conduction edge or within 0.3 eV of it, and at least four of those ionised. Even with their electrons kept at the defect, the nine fell by 25% on average (17% in HSE06 at those structures), and two by over 75%. At the same structures, 31 r²SCAN barriers differed in VASP by 0.05 eV (root mean square; 6%). Against the RPA at the same structures, 36 barriers of defects with H were on average 12% lower in r²SCAN, and 7 to 8% in HSE06 and DD-PBE0, while HISS's scattered by 12%. For 24 of bare vacancies, the root mean square difference was 5% in HSE06 and DD-PBE0, 10% in r²SCAN and 14% in HISS.", "lab_check": "We found no measured barrier or rate that is known to be this defect's, so these values are unchecked. Models of films' anneals and transistors' drift that were built on like calculations have missed their tests against measurements.", "cell": {"atoms": "In24 Ga24 Zn24 O96", "side_Å": 13.74, "film's_density_g/cm³": 4.75}, "site": "cell 7, site 148 (InGaZn), an O that was chosen at random, apart from its cell's others", "charges": [{"charge": "+1", "start": {"vacant_O_site_in_the_perfect_film": {"its_metals_(and_how_many_O_each_has)": "Ga at 1.83 Å (4 O), Zn at 2.00 Å (4 O), In at 2.06 Å (5 O)", "Bader_charge_e": -1.28, "electron's_potential_energy_over_the_mean_at_O_eV": -0.08}, "hydrogen_is": "H on metal", "hydrogen": [{"nearest_O_Å": 2.401, "its_metals": "In at 1.78 Å (4 O), Zn at 1.81 Å (3 O)", "Bader_charge_e": -0.4}]}, "search": "36 relaxations at neighbouring places, 25 NEBs and 36 saddles", "hops": [{"hop": "from H on metal to a hydroxyl", "saddles_on_the_way": 1, "H_moves_Å": [1.71], "film's_change": {"furthest_move": "Zn by 0.94 Å", "move_over_0.5_Å": "1 Zn", "bonds_broken": "1 Zn–O", "bonds_made": "1 Zn–O"}, "saddle": {"its_unstable_mode_moves_most": "H", "hydrogen": [{"nearest_O_Å": 1.355, "next_O_Å": 2.9, "between_those_O_Å": 2.98, "nearest_O's_metals": "Ga at 1.93 Å (4 O), Ga at 1.99 Å (4 O), Zn at 2.16 Å (4 O)", "its_metals": "Zn at 1.96 Å (3 O), In at 2.11 Å (4 O)", "Bader_charge_e": 0.07}], "atoms_within_3.5_Å_of_the_moving_H_xyz": "H 0.00 0.00 0.00; O -0.74 -0.87 0.73; Zn 1.68 0.67 0.76; In 0.83 0.88 -1.73; Ga -2.32 -0.69 -0.37; Ga -0.50 -2.70 0.00; O 0.73 -2.49 -1.28; O 2.79 -0.85 0.69; O 2.28 2.20 -0.52; O 1.52 1.60 2.37; O -2.58 0.10 -2.02; Zn -1.59 -1.10 2.71; O 2.44 -0.41 -2.38; O -2.34 -2.57 -0.33; O -0.28 -0.32 -3.46", "imaginary_wavenumber_cm⁻¹": 1224}, "end": {"hydrogen_is": "a hydroxyl", "hydrogen": [{"nearest_O_Å": 0.982, "next_O_Å": 2.93, "between_those_O_Å": 3.62, "nearest_O's_metals": "Ga at 1.99 Å (4 O), Ga at 2.04 Å (4 O), Zn at 2.17 Å (4 O)", "Bader_charge_e": 0.55}], "trapped_electrons": {"of_the_highest_filled_level": "In with 4 O has 29% (and gains 0.87 e), Zn with 3 O has 10% (and gains 0.26 e)", "closest_of_those_metals": "In–Zn at 2.57 Å, against 3.03 in the perfect film"}}, "end_over_the_start_eV": {"r²SCAN": 0.48, "HSE06": 0.45, "DD-PBE0": 0.52, "HISS": 0.58, "HSE06, relaxed": 0.45}, "barrier_eV": {"r²SCAN": 0.95, "HSE06": 0.98, "DD-PBE0": 1.08, "HISS": 1.17, "HSE06, relaxed": 0.99}, "barrier's_range_across_methods": {"eV": 0.22, "percent_of_their_mean": 21}, "zero-point_change_eV": -0.07, "rates": {"100 °C": {"prefactor_THz": 250.0, "log10_of_the_rate_per_second": {"r²SCAN": 1.6, "HSE06": 1.1, "DD-PBE0": -0.2, "HISS": -1.4, "HSE06, relaxed": 1.1}, "range_in_decades": 2.9, "H's_rate_over_D's": 3.9}, "250 °C": {"prefactor_THz": 90.0, "log10_of_the_rate_per_second": {"r²SCAN": 4.8, "HSE06": 4.5, "DD-PBE0": 3.6, "HISS": 2.7, "HSE06, relaxed": 4.5}, "range_in_decades": 2.1, "H's_rate_over_D's": 2.3}, "400 °C": {"prefactor_THz": 61.0, "log10_of_the_rate_per_second": {"r²SCAN": 6.7, "HSE06": 6.4, "DD-PBE0": 5.7, "HISS": 5.0, "HSE06, relaxed": 6.4}, "range_in_decades": 1.6, "H's_rate_over_D's": 1.9}}}, {"hop": "H moves among the metals", "saddles_on_the_way": 1, "H_moves_Å": [4.39], "film's_change": {"furthest_move": "O by 1.92 Å", "move_over_0.5_Å": "4 O, 3 Zn and 1 Ga", "bonds_broken": "1 Ga–O and 2 Zn–O", "bonds_made": "1 In–O and 1 Zn–O"}, "saddle": {"its_unstable_mode_moves_most": "H", "hydrogen": [{"nearest_O_Å": 2.464, "its_metals": "In at 1.98 Å (5 O), In at 2.12 Å (4 O)", "Bader_charge_e": -0.45}], "atoms_within_3.5_Å_of_the_moving_H_xyz": "H 0.00 0.00 0.00; In 0.71 -1.65 -0.84; In 1.65 1.18 0.62; O 2.23 -0.91 0.54; O 1.41 2.14 -1.14; O 0.89 -0.66 -2.65; O -0.21 -2.83 0.79; Zn 1.47 -2.35 1.81", "imaginary_wavenumber_cm⁻¹": 103}, "end": {"hydrogen_is": "H on metal", "hydrogen": [{"nearest_O_Å": 2.783, "its_metals": "In at 1.75 Å (4 O)", "Bader_charge_e": -0.36}]}, "end_over_the_start_eV": {"r²SCAN": 0.56, "HSE06": 0.62, "DD-PBE0": 0.68, "HISS": 0.67, "HSE06, relaxed": 0.62}, "barrier_eV": {"r²SCAN": 0.97, "HSE06": 1.03, "DD-PBE0": 1.05, "HISS": 1.05, "HSE06, relaxed": 1.02}, "barrier's_range_across_methods": {"eV": 0.08, "percent_of_their_mean": 7}, "zero-point_change_eV": -0.04, "rates": {"100 °C": {"prefactor_THz": 260.0, "log10_of_the_rate_per_second": {"r²SCAN": 1.3, "HSE06": 0.6, "DD-PBE0": 0.3, "HISS": 0.3, "HSE06, relaxed": 0.6}, "range_in_decades": 1.0, "H's_rate_over_D's": 1.4}, "250 °C": {"prefactor_THz": 220.0, "log10_of_the_rate_per_second": {"r²SCAN": 5.0, "HSE06": 4.5, "DD-PBE0": 4.3, "HISS": 4.3, "HSE06, relaxed": 4.5}, "range_in_decades": 0.7, "H's_rate_over_D's": 1.2}, "400 °C": {"prefactor_THz": 200.0, "log10_of_the_rate_per_second": {"r²SCAN": 7.0, "HSE06": 6.6, "DD-PBE0": 6.5, "HISS": 6.5, "HSE06, relaxed": 6.6}, "range_in_decades": 0.6, "H's_rate_over_D's": 1.2}}}, {"hop": "H moves among the metals", "saddles_on_the_way": 4, "H_moves_Å": [2.92], "film's_change": {"furthest_move": "O by 1.85 Å", "move_over_0.5_Å": "9 O, 2 Ga, 1 In and 2 Zn", "bonds_broken": "1 In–O, 2 Ga–O and 4 Zn–O", "bonds_made": "1 In–O and 3 Zn–O"}, "saddle": {"its_unstable_mode_moves_most": "Ga", "hydrogen": [{"nearest_O_Å": 2.753, "its_metals": "Ga at 1.55 Å (3 O)", "Bader_charge_e": -0.37}], "moving_O's_metals": "Ga at 1.94 Å (3 O), Zn at 1.98 Å (4 O), In at 2.19 Å (5 O)", "atoms_within_3.5_Å_of_the_moving_O_xyz": "O 0.00 0.00 0.00; Ga -1.85 0.56 0.08; Zn 1.49 0.59 1.16; In 1.12 0.95 -1.63; Ga -0.30 -2.43 -0.09; H -1.88 2.09 0.31; O -0.14 -0.30 -2.91; O 1.13 -2.50 -1.15; O -2.65 -0.45 1.42; O -1.98 -2.29 -0.53; O 2.94 -0.58 0.87; O 2.27 2.18 -0.25; O -2.71 0.37 -1.67", "imaginary_wavenumber_cm⁻¹": 77}, "end": {"hydrogen_is": "H on metal", "hydrogen": [{"nearest_O_Å": 2.757, "its_metals": "Ga at 1.55 Å (3 O)", "Bader_charge_e": -0.37}]}, "end_over_the_start_eV": {"r²SCAN": 0.99, "HSE06": 0.81, "DD-PBE0": 0.85, "HISS": 0.78, "HSE06, relaxed": 0.8}, "barrier_eV": {"r²SCAN": 1.16, "HSE06": 1.06, "DD-PBE0": 1.13, "HISS": 1.09, "HSE06, relaxed": 1.06}, "barrier's_range_across_methods": {"eV": 0.1, "percent_of_their_mean": 9}, "zero-point_change_eV": -0.02, "rates": {"100 °C": {"prefactor_THz": 520.0, "log10_of_the_rate_per_second": {"r²SCAN": -1.0, "HSE06": 0.3, "DD-PBE0": -0.5, "HISS": 0.0, "HSE06, relaxed": 0.4}, "range_in_decades": 1.4, "H's_rate_over_D's": 1.0}, "250 °C": {"prefactor_THz": 580.0, "log10_of_the_rate_per_second": {"r²SCAN": 3.6, "HSE06": 4.5, "DD-PBE0": 3.9, "HISS": 4.3, "HSE06, relaxed": 4.6}, "range_in_decades": 1.0, "H's_rate_over_D's": 1.0}, "400 °C": {"prefactor_THz": 610.0, "log10_of_the_rate_per_second": {"r²SCAN": 6.1, "HSE06": 6.8, "DD-PBE0": 6.3, "HISS": 6.6, "HSE06, relaxed": 6.9}, "range_in_decades": 0.8, "H's_rate_over_D's": 1.0}}}]}], "note_on_the_runs": "A run of rough relaxations has up to four, with the time of all and the steps of the longest.", "run_times": ["rough r²SCAN relaxations of a search, in our DFT code, 9 runs (168 atoms): 436 to 959 s each on 8 vCPUs (AMD EPYC, Intel Xeon).", "rough r²SCAN bands, with their saddles and descents, in our DFT code, 25 runs (168 atoms): 167 to 2,527 s each on 8 vCPUs (AMD EPYC, Intel Xeon).", "r²SCAN saddle search and single point, in our DFT code, 3 runs (168 atoms): 384 to 416 s each on 8 vCPUs (AMD EPYC).", "single points in HSE06, DD-PBE0, HISS, with the search for lower states, in our DFT code, 5 runs (168 atoms): 42 to 49 s each on one H200.", "HSE06 saddle search and single point, in our DFT code, 3 runs (168 atoms): 35 to 40 s each on one H200.", "r²SCAN relaxation and single point, in our DFT code, 3 runs (168 atoms): 248 to 298 s each on 8 vCPUs (AMD EPYC).", "HSE06 relaxation and single point, in our DFT code, 3 runs (168 atoms): 24 to 32 s each on one H200.", "the whole cell's rough r²SCAN force constants, by finite differences, in our DFT code, 2 runs (168 atoms): 230 to 241 s each on one H200.", "the whole cell's rough r²SCAN force constants, by finite differences, in our DFT code, 2 runs (168 atoms): 226 to 232 s each on one H100.", "single points in HSE06, DD-PBE0, HISS, with the search for lower states, in our DFT code (168 atoms): 44 s on one H100."]}